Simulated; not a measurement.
{"reaction": "MoBr4 + BCl3 → MoBr3Cl + BBrCl2", "what": "Exchange of ligands in the gas: Br on Mo changes places with Cl on the B of BCl3.", "about": "One reaction of two uncharged molecules in the gas. The first is a precursor for atomic layer or chemical vapour deposition, a fragment of one or the product of its earlier exchanges, and the other a co-reactant, etchant, by-product or radical that it may meet. Such reactions run where doses overlap, and are only analogues of those on a surface. The reaction was listed by rule, so the same pair may react faster in another way, and its molecules may never have been made. Each is taken as a monomer, though some, such as BH3 and many of Al's, dimerise. Formulas show which atoms are joined, and no multiple bonds.", "method": {"program": "PySCF 2.15.1, in Gaussian basis sets with density fitting. Elements beyond Kr have scalar-relativistic core potentials, and lighter ones no relativity.", "search": "The learned potential OrbMol-v2 searched each molecule's shapes, conformers and spins. It sought the path from random guesses with the bonds half made, and by drawing the free molecules together, and followed each saddle down on both sides. Isomers of one complex are taken to interconvert freely.", "structures": "The lowest few forms of each molecule and the lowest path's saddles were relaxed in ωB97X-D3(BJ), in def2-TZVP with def2-SVP on C and H. So were that path's intermediates, and the reactants' complex and the deepest one where the potential binds them by over 34 kJ/mol, in one whole spin. That functional also gave the harmonic vibrations (by finite differences), the dipoles, the Mayer bond orders and the Hirshfeld charges, whose free atoms are spherical, spin-restricted Hartree–Fock ones.", "energies": "Single points on those structures in def2-TZVPD, with no counterpoise correction. ωB97M-V is the main method, and each molecule has the spin that is lowest in it. Open shells are unrestricted, and so is a singlet saddle, pair's complex or molecule with a partly filled d shell, where ωB97X-D3(BJ) finds that lower. Those states were tested for stability only in that functional, from which the others start. The d⁰ molecules of Cr, Ru and Os were tested too, unless a doubt says otherwise, but are taken as open shells only where all four functionals prefer that by 8 kJ/mol or more, since exact exchange favours it. Other singlet molecules are restricted and untested. r²SCAN has no exact exchange, and usually puts barriers too low. Spin–orbit coupling is left out, but for the levels of free O, OH and halogen atoms, which are from separate first-order PBE0 runs in our DFT code.", "CCSD(T)": "On restricted Hartree–Fock orbitals with a frozen core, in def2-TZVPP, plus MP2's change on going to def2-QZVPP. It isn't extrapolated to a complete basis. Transition metals' outer s and p shells, and the d shells of Ga to Br and In to I, are correlated in these valence bases with no counterpoise correction, which overbinds their saddles and complexes (by up to 26 kJ/mol, or 39%, in a few tests in MP2).", "thermal_terms": "Ideal gases at 1 bar, of rigid rotors with unscaled harmonic vibrations, each in one conformer. The entropy of modes under about 100 cm⁻¹ is damped by Grimme's formula. All the methods share these terms.", "rates": "Transition-state theory from the free reactants over each saddle, with Eckart's tunnelling. That is in series with their meeting, as hard spheres 5 Å across, and with the products' parting, by detailed balance with such a meeting (or for a single product, with its falling apart at kT/h). They're forward rates, in the limit of high pressure, with any complex in a steady state. An error of 10 kJ/mol changes one eightfold at 300 °C. The shared entropies' error can be tenfold too, and isn't in the spread."}, "known_errors": ["Against measurements on small molecules, ωB97M-V missed three of our five marks. Its reaction enthalpies are off by 7 kJ/mol on average (8%) in 27 cases with no transition metal, which passed, and by 20 (24%) in 14 with one, which missed. Its 16 rates of abstraction are off threefold on average, which passed. Its 12 other rates are off twentyfold, and their changes between like cases by 106%, which missed. The worst are its only two of transition metals: Ti(NMe2)4 with NH3 is ten million times too slow, for no known reason, and Fe(CO)4 with H2, which changes spin, 20,000 times too fast. Its 20 activation energies are off by 7 kJ/mol (42%), which missed. In that order CCSD(T), which lacks that Ti case, is off by 6%, 16%, elevenfold, eightfold and 21%. Four more cases have no calculated rate. Nearly all the rates are of silanes and germanes, and none is of Mo, W, Ru, Rh or Ir, nor of an exchange between centres, a silylation, an addition to an oxo or a transfer of O.", "In 47 random cases with a rate, most of them small, a separate search from other random starts gave one over ten times higher in 1 (2%), by 300,000 times, and over ten times lower in 2.", "DFT refines only the potential's lowest saddle for a stage, unless that fails. "], "molecules": {"MoBr4": {"spin": "triplet", "other_spins_over_it_kJ_mol": {"singlet, as one determinant that mixes spins (⟨S²⟩ is 1.00 in ωB97M-V), so the pure spin's gap can be twice this": {"ωB97M-V": 33.7, "PW6B95-D3(BJ)": 31.6, "PBE0-D3(BJ)": 34.6, "r²SCAN-D4": 41.5}}, "reacting_bonds": ["Mo–Br 2.36 Å, order 1.17"], "charges_e": ["Mo +0.49"], "dipole_D": 0.0, "symmetry_number": 12}, "BCl3": {"spin": "singlet", "reacting_bonds": ["B–Cl 1.74 Å, order 1.33"], "charges_e": ["B +0.16"], "dipole_D": 0.0, "symmetry_number": 6}, "MoBr3Cl": {"spin": "triplet", "other_spins_over_it_kJ_mol": {"singlet, as one determinant that mixes spins (⟨S²⟩ is 1.00 in ωB97M-V), so the pure spin's gap can be twice this": {"ωB97M-V": 33.8, "PW6B95-D3(BJ)": 31.8, "PBE0-D3(BJ)": 34.7, "r²SCAN-D4": 41.7}}, "reacting_bonds": ["Mo–Cl 2.22 Å, order 1.13"], "charges_e": ["Mo +0.52"], "dipole_D": 0.12, "symmetry_number": 3}, "BBrCl2": {"spin": "singlet", "reacting_bonds": ["B–Br 1.90 Å, order 1.34"], "charges_e": ["B +0.14"], "dipole_D": 0.05, "symmetry_number": 2}}, "reaction_enthalpy_at_298_K_kJ_mol": {"ωB97M-V": 18.2, "PW6B95-D3(BJ)": 20.2, "PBE0-D3(BJ)": 19.0, "r²SCAN-D4": 18.1, "CCSD(T)": 19.7, "range": "2.1 kJ/mol, 11% of their mean size", "signs": "agree"}, "of_which_zero_point_kJ_mol": -0.4, "reaction_entropy_at_298_K_J_mol_K": 24.4, "ωB97M-V_reaction_free_energy_at_1_bar_kJ_mol": {"100 °C": 8.9, "200 °C": 6.2, "300 °C": 3.5, "400 °C": 0.7}, "paths": [{"whole_spin": "triplet", "tries": 192, "path": "The lowest found. A lower one may exist.", "stages": [{"no_saddle_in_DFT": "The potential has one between the reactants' complex and an intermediate with both the old and the new bonds. DFT converged no saddle from it.", "electronic_energy_of_the_potentials_saddle_over_the_free_reactants_kJ_mol": {"ωB97M-V": 5.4, "PW6B95-D3(BJ)": 5.3, "PBE0-D3(BJ)": 2.3, "r²SCAN-D4": 9.6, "range": "7.3 kJ/mol, of values near zero", "signs": "agree"}}, {"saddle_between": "an intermediate with both the old and the new bonds and the products' complex, by descents in DFT", "imaginary_mode_cm-1": "136i", "enthalpy_over_the_free_reactants_at_298_K_kJ_mol": {"ωB97M-V": 18.5, "PW6B95-D3(BJ)": 20.1, "PBE0-D3(BJ)": 16.0, "r²SCAN-D4": 25.3, "range": "9.3 kJ/mol, 47% of their mean size", "signs": "agree"}, "of_which_zero_point_kJ_mol": 0.7, "entropy_at_298_K_J_mol_K": -160.3, "parting": ["Mo–Br 2.73 Å, order 0.46", "B–Cl 2.40 Å, order 0.34"], "forming": ["Mo–Cl 2.30 Å, order 0.91", "B–Br 1.99 Å, order 0.99"], "charge_on_the_first_reactants_atoms_e": 0.09, "spin_on_them": 1.94, "structure_Å": "Mo 0.00 0.00 0.00; Br 1.12 -1.57 1.37; Br -2.19 0.54 0.68; Br 1.09 1.96 0.84; Br -1.03 -2.18 -1.27; Cl -2.37 -0.17 -3.32; B -1.00 -1.19 -3.00; Cl -0.11 -1.95 -4.30; Cl 0.58 0.42 -2.18"}], "lowest_complexes_found": [{"what": "the reactants' complex", "enthalpy_over_the_free_reactants_at_298_K_kJ_mol": {"ωB97M-V": -11.3, "PW6B95-D3(BJ)": -13.8, "PBE0-D3(BJ)": -11.6, "r²SCAN-D4": -7.2, "range": "6.6 kJ/mol, 60% of their mean size", "signs": "agree"}, "entropy_at_298_K_J_mol_K": -130.9, "parting": ["Mo–Br 2.37 Å, order 1.13", "B–Cl 1.74 Å, order 1.28"], "forming": ["Mo–Cl 3.73 Å, order 0.04", "B–Br 3.44 Å, order 0.03"], "charge_on_the_first_reactants_atoms_e": 0.01, "spin_on_them": 2.0}, {"what": "an intermediate with both the old and the new bonds", "enthalpy_over_the_free_reactants_at_298_K_kJ_mol": {"ωB97M-V": 12.1, "PW6B95-D3(BJ)": 12.4, "PBE0-D3(BJ)": 6.8, "r²SCAN-D4": 17.4, "range": "10.6 kJ/mol, 87% of their mean size", "signs": "agree"}, "entropy_at_298_K_J_mol_K": -140.5, "parting": ["Mo–Br 2.45 Å, order 0.87", "B–Cl 1.86 Å, order 0.93"], "forming": ["Mo–Cl 2.58 Å, order 0.47", "B–Br 2.31 Å, order 0.54"], "charge_on_the_first_reactants_atoms_e": 0.11, "spin_on_them": 1.95}]}], "rates": {"°C": [100, 200, 300, 400], "log10_rate_constant_cm3_per_molecule_and_s": {"ωB97M-V": [-17.4, -16.7, -16.2, -15.9], "PW6B95-D3(BJ)": [-17.6, -16.9, -16.4, -16.0], "PBE0-D3(BJ)": [-17.1, -16.4, -16.0, -15.7], "r²SCAN-D4": [-18.4, -17.5, -16.9, -16.4], "range": [1.3, 1.1, 0.9, 0.7]}, "ωB97M-V_log10_chance_per_collision": [-7.8, -7.1, -6.7, -6.4], "ωB97M-V_limited_at_300_°C_by": "a saddle", "ωB97M-V_tunnelling_factor_at_the_highest_saddle": [1.0, 1.0, 1.0, 1.0]}, "notes_on_the_results": {"doubts": ["A stage of the triplet path has no saddle in DFT, and its rate takes that stage to be no bottleneck."]}, "run_times": ["search over shapes, conformers and spins, with the learned potential OrbMol-v2, 4 runs (4 to 5 atoms): 11 to 17 s each on 4 vCPUs (AMD EPYC).", "ωB97X-D3(BJ) relaxations and vibrations, and single points in four functionals, in PySCF, 2 runs (5 atoms): 2,196 to 6,673 s each on 16 vCPUs (AMD EPYC, Intel Xeon).", "ωB97X-D3(BJ) relaxations and vibrations, and single points in four functionals, in PySCF (4 atoms): 66 s on 4 vCPUs (AMD EPYC).", "ωB97X-D3(BJ) relaxations and vibrations, and single points in four functionals, in PySCF (4 atoms): 57 s on 8 vCPUs (AMD EPYC).", "search for a reaction's path, with the learned potential OrbMol-v2, 2 runs (9 atoms): 130 to 230 s each on 16 vCPUs (AMD EPYC).", "ωB97X-D3(BJ) saddle search and vibrations, and single points in four functionals, in PySCF, 2 runs (9 atoms): 7,153 to 9,012 s each on 16 vCPUs (AMD EPYC).", "ωB97X-D3(BJ) relaxation of a complex, its vibrations, and single points in four functionals, in PySCF, 2 runs (9 atoms): 3,390 to 3,857 s each on 16 vCPUs (AMD EPYC, Intel Xeon).", "CCSD(T) in a triple-zeta basis, and MP2 in that and a quadruple-zeta one, in PySCF (5 atoms): 3,244 s on 32 vCPUs (Intel Xeon).", "CCSD(T) in a triple-zeta basis, and MP2 in that and a quadruple-zeta one, in PySCF (4 atoms): 63 s on 4 vCPUs (AMD EPYC).", "CCSD(T) in a triple-zeta basis, and MP2 in that and a quadruple-zeta one, in PySCF (5 atoms): 6,082 s on 16 vCPUs (Intel Xeon).", "CCSD(T) in a triple-zeta basis, and MP2 in that and a quadruple-zeta one, in PySCF (4 atoms): 47 s on 8 vCPUs (AMD EPYC)."]}